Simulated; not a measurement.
{"series": "Al at the Σ5 (210)[001] symmetric tilt boundary of bcc metals", "what_changes": "the host", "about": "These values are gathered from the members' own records, and the series may have further members that aren't given here. A pair of members is compared in the methods that have both. The methods disagree on it if two put it in opposite orders, each by more than any stated margin, and it's otherwise too close to tell if one is within that margin. Signs are counted likewise. A percentage is null where the mean size is within the margin. Agreement between methods doesn't show that they're right.", "quantities": [{"quantity": "segregation energy, in eV: the guest's lowest form at the boundary less its lowest in the bulk, so negative where it's bound", "methods_and_checks": ["r²SCAN relaxations, from a learned potential's search, with the other methods as single points on those structures, scaled to their own lattices. They're at 0 K, with one guest in a small periodic cell. In our tests on 14 cases in metals, twice the area moved the lowest segregation energy by 0.04 eV on average (6% of the mean size, and at most 0.20 eV), and the change in the work of separation by 0.05 eV on average (5% of the mean size, and at most 0.39 eV). Harder searches on other potentials found a form over 0.05 eV lower, in the bulk or at the boundary, in none of 40 random cases, and on the faces in 1 of 40. This sort missed its lab check, of segregation energies in metals. Differences between guests' enthalpies in one metal were off by 0.43 eV, or 139% of their measured size. The median of three of our higher-energy boundaries stood for a polycrystal. Ours is the lowest site's energy at 0 K, while a measurement is made hot, and averages over many sites."], "members": [{"member": "Mo", "r²SCAN": -0.27, "PBEsol": -0.19, "RPBE": -0.25}, {"member": "W", "r²SCAN": -0.91, "PBEsol": -0.76, "RPBE": -0.82}], "agreement": {"margin": 0.05, "all methods": {"on_each_member's_sign": {"agree": 2, "disagree": 0}, "on_each_pair's_order": {"agree": 1, "disagree": 0}}, "PBEsol against r²SCAN": {"on_each_member's_sign": {"agree": 2, "disagree": 0}, "on_each_pair's_order": {"agree": 1, "disagree": 0}, "mean_difference": 0.115, "mean_absolute_difference_as_percent_of_the_mean_size": 19.5, "mean_absolute_difference_in_changes_between_members_as_percent_of_their_mean_size": 10.9}, "RPBE against r²SCAN": {"on_each_member's_sign": {"agree": 2, "disagree": 0}, "on_each_pair's_order": {"agree": 1, "disagree": 0}, "mean_difference": 0.055, "mean_absolute_difference_as_percent_of_the_mean_size": 9.3, "mean_absolute_difference_in_changes_between_members_as_percent_of_their_mean_size": 10.9}}}, {"quantity": "change in the ideal work of separation, in eV for each guest, when the boundary is parted into two free faces, with the guest in its lowest form on or just under either face", "methods_and_checks": ["r²SCAN relaxations, from a learned potential's search, with the other methods as single points on those structures, scaled to their own lattices. They're at 0 K, with one guest in a small periodic cell. In our tests on 14 cases in metals, twice the area moved the lowest segregation energy by 0.04 eV on average (6% of the mean size, and at most 0.20 eV), and the change in the work of separation by 0.05 eV on average (5% of the mean size, and at most 0.39 eV). Harder searches on other potentials found a form over 0.05 eV lower, in the bulk or at the boundary, in none of 40 random cases, and on the faces in 1 of 40. This sort passed its lab check, of the sign of a guest's effect on cohesion in metals. Most of those measurements are loose, and the size of the change is unchecked."], "members": [{"member": "Mo", "r²SCAN": -0.98, "PBEsol": -1.1, "RPBE": -0.9}, {"member": "W", "r²SCAN": -1.12, "PBEsol": -1.24, "RPBE": -1.05}], "agreement": {"margin": 0.05, "all methods": {"on_each_member's_sign": {"agree": 2, "disagree": 0}, "on_each_pair's_order": {"agree": 1, "disagree": 0}}, "PBEsol against r²SCAN": {"on_each_member's_sign": {"agree": 2, "disagree": 0}, "on_each_pair's_order": {"agree": 1, "disagree": 0}, "mean_difference": -0.12, "mean_absolute_difference_as_percent_of_the_mean_size": 11.4, "mean_absolute_difference_in_changes_between_members_as_percent_of_their_mean_size": 0.0}, "RPBE against r²SCAN": {"on_each_member's_sign": {"agree": 2, "disagree": 0}, "on_each_pair's_order": {"agree": 1, "disagree": 0}, "mean_difference": 0.075, "mean_absolute_difference_as_percent_of_the_mean_size": 7.1, "mean_absolute_difference_in_changes_between_members_as_percent_of_their_mean_size": 7.1}}}]}